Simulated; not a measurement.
{"formula": "Ca2Ir2Ge2B", "space_group": "C2/m", "property": "Bader charges", "method": {"name": "r²SCAN, with Bader's analysis of the density", "program": "our DFT code", "known_error": "In our tests on over 100 crystals, our DFT code's and VASP's mean charges of an element differed by 0.01 e in the median, and by about 0.3 e at most, in perchlorates, where our DFT code's match a calculation with all the electrons."}, "notes": ["A Bader charge is not an oxidation state: in a salt it's usually smaller, and in an alloy it also counts how the atoms share the space.", "Our own script averages the atoms' charges, and gives any maximum of the density on a bond between two like atoms of a non-metal or metalloid to those atoms.", "Electrons between the atoms, as in an electride, count as an atom's unless the density has a maximum there.", "The values leave out spin–orbit coupling."], "structure": {"cell": {"a": 11.108, "b": 4.248, "c": 7.145, "beta": 129.44}, "sites": [["Ca", "4i", 0.4344, 0, 0.1684], ["Ir", "4i", 0.2044, 0, 0.3116], ["Ge", "4i", 0.1561, 0, 0.6044], ["B", "2a", 0, 0, 0]], "relaxed_in": "r²SCAN", "starting_structure": "a guess, made by putting other elements into another crystal's structure, and relaxing or resizing it with learned potentials"}, "values": {"mean_charges_e": {"Ca": 1.43, "Ir": -1.34, "Ge": -0.18, "B": 0.19}, "mean_basin_volumes_Å3": {"Ca": 13.6, "Ir": 25.5, "Ge": 20.7, "B": 10.6}}, "ground_state": {"method": "r²SCAN", "program": "our DFT code", "energy_above_hull_meV_per_atom": 0, "magnetic_order": "none"}, "run_times": {"this_property": ["Our DFT code, r²SCAN single point with Bader charges (7 atoms, 720 k-points): 10 s on 16 vCPUs (AMD EPYC)."]}}